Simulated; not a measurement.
{"series": "Adsorption of AlCl3 on fluorinated crystalline oxides, beyond DFT", "what_changes": "the oxide", "about": "These values are gathered from the members' own records, and the series may have further members that aren't given here. A pair of members is compared in the methods that have both. The methods disagree on it if two put it in opposite orders, each by more than any stated margin, and it's otherwise too close to tell if one is within that margin. Signs are counted likewise. A percentage is null where the mean size is within the margin. Agreement between methods doesn't show that they're right.", "quantities": [{"quantity": "adsorption energy, in eV", "methods_and_checks": ["Plane-wave PAW DFT, with one adsorbate in a periodic slab's cell. A learned potential proposed the poses, r²SCAN+rVV10 relaxed the best, and the other functionals took its lowest structure, which they relaxed again on metals and left as it was elsewhere, so another form may be lower in them. Each value is for the lowest structure found in which the adsorbate stays whole, counted from the clean slab and the free adsorbate, and is negative for binding. A member that reacted in every start, or in effect in its lowest structure, is missing. Reactions weren't searched for and no barrier was calculated, so a member with no remark on a lower product may be only metastable too. Members can also differ in their cell, as each one's coverage shows, and unlike surfaces in their slab's thickness and in how fully they're ended. The methods beyond DFT are single points on r²SCAN+rVV10's structures. The RPA takes the whole slab and PBEsol's orbitals, and rSE adds renormalised single excitations. A CCSD(T)-corrected value is RPA+rSE's on the slab, or failing that r²SCAN+rVV10's, plus CCSD(T)'s difference from it on a capped cluster."], "members": [{"member": "fluorinated α-Al₂O₃(0001), with 15.3 bridging F per nm²", "note": "0.7 per nm²; no bond to the surface; counted from the monomer, though its vapour can be largely dimers; in r²SCAN+rVV10 its class is unchecked against measurements; in RPA+rSE its class is unchecked against measurements", "RPA+rSE": -0.33, "RPA": -0.23, "r²SCAN+rVV10": -0.41, "rev-vdW-DF2": -0.31, "RPBE-D3": -0.31, "HSE06-D3": -0.53, "ωB97M-V": -0.44}, {"member": "α-cristobalite SiO₂(101) with 4.9 F per nm²", "note": "0.6 per nm²; Al bonded to the surface's F at 1.98 Å; counted from the monomer, though its vapour can be largely dimers; in r²SCAN+rVV10 its class is unchecked against measurements; in CCSD(T) its class is unchecked against measurements", "CCSD(T)-corrected": -0.64, "RPA+rSE": -0.64, "RPA": -0.54, "r²SCAN+rVV10": -0.73, "rev-vdW-DF2": -0.55, "RPBE-D3": -0.49, "HSE06-D3": -0.75, "ωB97M-V": -0.73}, {"member": "fluorinated anatase TiO₂(101), with 5.2 terminal F and 5.2 bridging F per nm²", "note": "0.9 per nm²; Al bonded to the surface's F at 1.85 Å; counted from the monomer, though its vapour can be largely dimers; in r²SCAN+rVV10 its class is unchecked against measurements; in RPA+rSE its class is unchecked against measurements", "RPA+rSE": -1.02, "RPA": -0.83, "r²SCAN+rVV10": -1.0, "rev-vdW-DF2": -0.76, "RPBE-D3": -0.77, "HSE06-D3": -1.07, "ωB97M-V": -0.97}, {"member": "fluorinated wurtzite ZnO(10-10), with 11.9 F per nm²", "note": "0.7 per nm²; Al bonded to the surface's O at 1.74 Å, with 2 Zn–F and 1 Zn–O bonds of the slab opened; counted from a metastable form of the clean slab; counted from the monomer, though its vapour can be largely dimers; the search also met a lower product of a reaction, at -3.04 eV in r²SCAN+rVV10; in r²SCAN+rVV10 its class is unchecked against measurements; in RPA+rSE its class is unchecked against measurements", "RPA+rSE": -2.22, "RPA": -1.76, "r²SCAN+rVV10": -2.4, "rev-vdW-DF2": -1.62, "RPBE-D3": -1.13, "HSE06-D3": -2.15, "ωB97M-V": -2.3}, {"member": "fluorinated β-Ga₂O₃(010), with 2.9 terminal F and 8.7 bridging F per nm²", "note": "0.7 per nm²; Al bonded to the surface's F at 1.74 Å; counted from a metastable form of the clean slab; counted from the monomer, though its vapour can be largely dimers; in r²SCAN+rVV10 its class is unchecked against measurements; in RPA+rSE its class is unchecked against measurements", "RPA+rSE": -2.36, "RPA": -2.21, "r²SCAN+rVV10": -2.55, "rev-vdW-DF2": -2.16, "RPBE-D3": -1.82, "HSE06-D3": -2.47, "ωB97M-V": -2.47}, {"member": "fluorinated bixbyite Y₂O₃(111), with 3.1 bridging F per nm²", "note": "0.5 per nm²; Al bonded to the surface's O at 1.74 Å; counted from the monomer, though its vapour can be largely dimers; in r²SCAN+rVV10 its class is unchecked against measurements; in RPA+rSE its class is unchecked against measurements", "RPA+rSE": -3.46, "RPA": -3.36, "r²SCAN+rVV10": -3.61, "rev-vdW-DF2": -3.18, "RPBE-D3": -2.97, "HSE06-D3": -3.81, "ωB97M-V": -3.66}, {"member": "fluorinated monoclinic ZrO₂(-111), with 18.0 F per nm²", "note": "0.8 per nm²; Cl bonded to the surface's Zr at 2.72 Å, with 2 Zr–O and 1 Zr–F bonds of the slab opened; counted from a metastable form of the clean slab; counted from the monomer, though its vapour can be largely dimers; in r²SCAN+rVV10 its class is unchecked against measurements; in RPA+rSE its class is unchecked against measurements", "RPA+rSE": -1.4, "RPA": -1.25, "r²SCAN+rVV10": -1.48, "rev-vdW-DF2": -1.12, "RPBE-D3": -0.84, "HSE06-D3": -1.5, "ωB97M-V": -1.52}, {"member": "fluorinated bixbyite In₂O₃(111), with 3.4 bridging F per nm²", "note": "0.6 per nm²; Al bonded to the surface's F at 1.71 Å, with 1 In–F bond of the slab opened; counted from the monomer, though its vapour can be largely dimers; in r²SCAN+rVV10 its class is unchecked against measurements; in RPA+rSE its class is unchecked against measurements", "RPA+rSE": -2.61, "RPA": -2.64, "r²SCAN+rVV10": -2.86, "rev-vdW-DF2": -2.4, "RPBE-D3": -2.15, "HSE06-D3": -2.98, "ωB97M-V": -2.83}, {"member": "fluorinated monoclinic HfO₂(-111), with 18.3 F per nm²", "note": "0.8 per nm²; Cl bonded to the surface's Hf at 2.58 Å, with 2 Hf–O and 2 Hf–F bonds of the slab opened; counted from a metastable form of the clean slab; counted from the monomer, though its vapour can be largely dimers; in r²SCAN+rVV10 its class is unchecked against measurements; in RPA+rSE its class is unchecked against measurements", "RPA+rSE": -1.44, "RPA": -1.43, "r²SCAN+rVV10": -1.54, "rev-vdW-DF2": -1.32, "RPBE-D3": -1.22, "HSE06-D3": -1.62, "ωB97M-V": -1.67}], "agreement": {"margin": 0.05, "all methods": {"on_each_member's_sign": {"agree": 9, "disagree": 0}, "on_each_pair's_order": {"agree": 34, "disagree": 1, "too_close_to_tell": 1}}, "RPA against RPA+rSE": {"on_each_member's_sign": {"agree": 9, "disagree": 0}, "on_each_pair's_order": {"agree": 35, "disagree": 0, "too_close_to_tell": 1}, "mean_difference": 0.137, "mean_absolute_difference_as_percent_of_the_mean_size": 8.3, "mean_absolute_difference_in_changes_between_members_as_percent_of_their_mean_size": 12.1}, "r²SCAN+rVV10 against RPA+rSE": {"on_each_member's_sign": {"agree": 9, "disagree": 0}, "on_each_pair's_order": {"agree": 35, "disagree": 0, "too_close_to_tell": 1}, "mean_difference": -0.122, "mean_absolute_difference_as_percent_of_the_mean_size": 7.4, "mean_absolute_difference_in_changes_between_members_as_percent_of_their_mean_size": 7.6}, "rev-vdW-DF2 against RPA+rSE": {"on_each_member's_sign": {"agree": 9, "disagree": 0}, "on_each_pair's_order": {"agree": 35, "disagree": 0, "too_close_to_tell": 1}, "mean_difference": 0.229, "mean_absolute_difference_as_percent_of_the_mean_size": 13.3, "mean_absolute_difference_in_changes_between_members_as_percent_of_their_mean_size": 14.9}, "RPBE-D3 against RPA+rSE": {"on_each_member's_sign": {"agree": 9, "disagree": 0}, "on_each_pair's_order": {"agree": 34, "disagree": 1, "too_close_to_tell": 1}, "mean_difference": 0.42, "mean_absolute_difference_as_percent_of_the_mean_size": 24.4, "mean_absolute_difference_in_changes_between_members_as_percent_of_their_mean_size": 29.1}, "HSE06-D3 against RPA+rSE": {"on_each_member's_sign": {"agree": 9, "disagree": 0}, "on_each_pair's_order": {"agree": 35, "disagree": 0, "too_close_to_tell": 1}, "mean_difference": -0.156, "mean_absolute_difference_as_percent_of_the_mean_size": 9.9, "mean_absolute_difference_in_changes_between_members_as_percent_of_their_mean_size": 13.4}, "ωB97M-V against RPA+rSE": {"on_each_member's_sign": {"agree": 9, "disagree": 0}, "on_each_pair's_order": {"agree": 35, "disagree": 0, "too_close_to_tell": 1}, "mean_difference": -0.123, "mean_absolute_difference_as_percent_of_the_mean_size": 7.8, "mean_absolute_difference_in_changes_between_members_as_percent_of_their_mean_size": 8.1}}}]}